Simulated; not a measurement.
{"formula": "NiRuSi", "space_group": "Pnma", "property": "orbital make-up of the electronic states", "method": {"name": "r²SCAN, with Löwdin's projections of the states", "program": "our DFT code", "known_error": "In our tests on 61 crystals, our DFT code and VASP agreed within 0.05 eV on a centre and 1 point on a share nine times in ten, but another choice of orbitals often changes a share by 10 to 60% of itself, and typically moves a centre by 0.1 eV, or by 0.3 for an early metal's d and 0.7 for a metal's p."}, "notes": ["Our DFT code projects the states on free atoms' orbitals, made orthogonal by Löwdin's method, and our own script averages over energy, so counts and shares are approximate.", "A shell's centre is the mean energy of the middle 80% of its filled states, over all its element's atoms, and its marks are the means around their 10% and 90% points. Its count includes its share of the bonds, so a formally empty shell has one too.", "Energies are from the Fermi level, and states are counted down to −12 eV, or −17 for Si 3p. A shell may have gaps between its marks, so its centre is a mean and needn't be a level. Weight in a distant band can pull a mark far out, and the centre too.", "Densities of states are of both spins, and are converged to about 5%, except beside narrow peaks and in dips. Those at the Fermi level are averaged over about 0.1 eV, so beside a steep edge they take in its tail.", "The rest of the states lies in shells that aren't named, such as most elements' outer s, or in no orbital, as between the atoms. Most metals' empty p shells aren't projected on, so their neighbours' counts and shares take in part of that weight."], "structure": {"cell": {"a": 5.503, "b": 3.707, "c": 6.962}, "sites": [["Ni", "4c", 0.1523, 0.25, 0.0618], ["Ru", "4c", 0.0274, 0.25, 0.6886], ["Si", "4c", 0.2473, 0.25, 0.381]], "relaxed_in": "r²SCAN", "starting_structure": "a guess, made by putting other elements into another crystal's structure, and relaxing or resizing it with learned potentials"}, "values": {"filled_shells": {"Ni 3d": {"electrons_per_atom": 8.9, "centre_eV": -2.4, "lower_mark_eV": -4.5, "upper_mark_eV": -0.8}, "Ru 4d": {"electrons_per_atom": 7.5, "centre_eV": -2.8, "lower_mark_eV": -5.9, "upper_mark_eV": -0.5}, "Si 3p": {"electrons_per_atom": 2.8, "centre_eV": -4.72, "lower_mark_eV": -7.0, "upper_mark_eV": -2.0}}, "states_at_the_fermi_level_per_eV_per_atom": 0.66, "mean_states_per_eV_per_atom_in_ranges_from_the_fermi_level": {"−1.5 to 0 eV": 1.04, "−0.3 to 0 eV": 0.93, "0 to 0.3 eV": 0.61, "0 to 1.5 eV": 0.39}, "shares_at_the_fermi_level_percent": {"Ru 4d": 56, "Ni 3d": 33, "Si 3p": 6, "the rest": 5}, "states_at_the_fermi_level_per_eV_per_atom_of_its_element": {"Ni 3d": 0.65, "Ru 4d": 1.11, "Si 3p": 0.12}}, "ground_state": {"method": "r²SCAN", "program": "our DFT code", "energy_above_hull_meV_per_atom": 0, "magnetic_order": "none"}, "notes_on_the_results": {"notes": ["Within 1.5 eV of the Fermi level the density of states, per eV and atom and averaged over about 0.1 eV, is highest (1.43) at the lower end of that range. Within 1.5 eV of the Fermi level it is lowest (0.13) at +1.15 eV."]}, "run_times": {"this_property": ["Our DFT code, r²SCAN single point with density of states (12 atoms, 350 k-points, 2,160-point k-mesh for the density of states): 30 s on 16 vCPUs (AMD EPYC)."]}}